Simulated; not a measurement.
{"material": "Pnma La₂TiO₅(001) on Fm-3m SnTe(110)", "family": "junctions of semiconductors and insulators", "design": {"substrate": "SnTe", "film": "La2TiO5", "fit": 1}, "method": "One abrupt interface between two stoichiometric slabs in vacuum, at 0 K, with the film strained to the substrate. Indices are on the axes of each space group's standard setting. Each crystal was relaxed beforehand in r²SCAN+rVV10 in VASP. The learned potential PET-MAD ranked its faces and endings, and with D3 chose the arrangement, and but for magnetic metals and some other magnets set the film's thinning and inner displacements and each slab's far face, which DFT holds as they are. r²SCAN+rVV10 in our DFT code (PAW, 480 eV, dipole correction) relaxed up to 6 Å on each side of the interface, and the same atoms of each slab alone, for up to three pairs of endings. The values are those of the pair with the highest work of separation less the cost of its two cuts, which is the potential's less what the bare slabs gain in DFT. Band edges are those of the unstrained bulk crystals in HSE06, plus any spin–orbit shift, lined up by the atoms' potentials in each slab's middle, and followed to the interface along any field there. The spin–orbit shifts of SnTe are HSE06's own, on that build. They're how far the whole zone's edges move, against the mean potential, when the coupling is turned on. The spin–orbit shifts of La₂TiO₅ are from r²SCAN in VASP.", "check_against_measurements": {"summary": "The valence offsets were compared with published measurements on 103 pairs, whatever face was measured, and the conduction offsets on 40, many of them derived from measured gaps. They were 0.91 and 0.93 eV off (root mean square). Half of the valence offsets were within 0.38 eV, but 19 missed by over 1 eV, and the worst by 3.9 eV. Sorted afterwards, those with a face that is said to be made neutral by a partly filled plane, or with a warning of a field, did no better than predicting no change, and those with a gap of over 6 eV were about 1.2 eV off. The work and the dipole are unchecked. About a fifth of the library was added after this comparison: most of its magnets, ordered alloys and semimetals, every crystal of over 24 atoms, and those with Pr, Nd or a noble gas.", "properties": {"valence offset": {"bar": "missed, with a mean error in a change of 0.92 eV, against a bar of 0.35 and 1.76 for predicting no change", "least_change_taken_as_resolved": "0.95 eV"}, "conduction offset": {"bar": "missed, with a mean error in a change of 0.70 eV, against a bar of 0.35 and 1.42 for predicting no change", "least_change_taken_as_resolved": "0.95 eV"}}}, "known_limit": "Our DFT code often warns that a k-mesh, which is shifted off Γ, lacks the crystal's symmetry. For 107 bulk crystals with that warning, the HSE06 gaps were within 0.1 eV of VASP's. Its effect on the slabs is untested.", "warnings": ["Only those faces of La₂TiO₅ that have small cells were tried, so it may have one of lower energy.", "Nothing tests how far the two crystals would react in time, or whether this interface could be grown. Other faces, endings or oxygen contents can give very different values."], "caution": "Some of these results are doubtful; see the notes after them.", "substrate": {"formula": "SnTe", "space_group": "Fm-3m", "lattice_lengths_A": [6.337, 6.337, 6.337], "face": "(110)", "cells_in_the_ending": 1, "outer_planes_before_relaxing": "SnTe, SnTe at 2.2 Å", "on_the_relaxed_bare_face": "each element's outermost atom lies at a depth of 0.0 Å for Te and 0.2 Å for Sn", "hse06_gap_eV": null, "r2scan_rvv10_gap_without_spin_orbit_coupling_eV": 0.06, "spin_orbit_coupling_included": true, "bare_ionisation_energy_eV": null, "bare_electron_affinity_eV": null}, "film": {"formula": "La2TiO5", "space_group": "Pnma", "lattice_lengths_A": [10.996, 3.919, 11.378], "face": "(001)", "cells_in_the_ending": 1, "outer_planes_before_relaxing": "O, La at 0.3 Å, TiO₂ at 1.0 Å, O at 1.5 Å", "on_the_relaxed_bare_face": "each element's outermost atom lies at a depth of 0.0 Å for O, 0.2 Å for La and 1.0 Å for Ti", "note": "The lattice lengths are the unstrained crystal's, and the bare levels the strained film's.", "hse06_gap_eV": 5.09, "r2scan_rvv10_gap_without_spin_orbit_coupling_eV": 3.82, "spin_orbit_coupling_included": true, "bare_ionisation_energy_eV": 6.14, "bare_electron_affinity_eV": 1.05}, "fit": "2 cells of La₂TiO₅(001) on 3 of SnTe(110), with [010] along [1-1-2], in 85.2 Å² and 188 atoms; the film is strained by −0.2% and −1.0% in the plane and +0.7% along its normal", "values": {"valence_offset_eV": null, "conduction_offset_eV": null, "work_of_separation_J_per_m2": 0.59, "shortest_distance_across_A": 2.07, "interface_dipole_eV": -1.58, "alignment": null}, "standard_errors": {}, "definitions": {"valence_offset_eV": "The film's valence edge less the substrate's.", "conduction_offset_eV": "The film's conduction edge less the substrate's.", "work_of_separation_J_per_m2": "The energy to part the interface into two relaxed slabs, with the film still strained.", "shortest_distance_across_A": "The shortest distance between an atom of the substrate and one of the film.", "interface_dipole_eV": "How far joining raises the film's levels against the substrate's, from where a common vacuum level puts them."}, "search": ["the learned potential PET-MAD, with D3's dispersion, relaxed 48 placings of 3 pairs of endings, and has a work of separation of 0.62 J/m² for this one", "SnTe ends, before relaxing and in one cell of its face, in SnTe, SnTe at 2.2 Å", "La₂TiO₅ ends, before relaxing and in one cell of its face, in O, La at 0.3 Å, TiO₂ at 1.0 Å, O at 1.5 Å"], "other_endings": null, "bonding": "shortest distance across 2.07 Å (O–Sn, the film's atom first); contacts within 1.17 times their covalent radii and 0.7 Å of both atoms' shortest: O–Sn 2.3 per nm² at 2.07–2.25 Å, Ti–Te 1.2 per nm² at 3.04 Å, La–Te 2.3 per nm² at 3.38–3.53 Å, La–Sn 1.2 per nm² at 3.42 Å", "structure": {"cell_A": [[4.481, 6.337, 0.0], [-8.962, 6.337, 0.0], [0.0, 0.0, 57.6]], "symbols": "Sn Te Sn Te Sn Te Sn Te Sn Te Sn Te Sn Te Sn Te Sn Te Sn Te Sn Te Sn Te Sn Te Sn Te Sn Te Sn Te Sn Te Sn Te Sn Te Sn Te Sn Te Sn Te Sn Te Sn Te Sn Te Sn Te Sn Te Sn Te Sn Te Sn Te O La O O Ti O La O O La O Ti O O La O O La O O Ti O La O O La O Ti O O La O O La O O Ti O La O O La O Ti O O La O O La O O Ti O La O O La O Ti O O La O O La O O Ti O La O O La O Ti O O La O O La O O Ti O La O O La O Ti O O La O O La O O Ti O La O O La O Ti O O La O O La O O Ti O La O O La O Ti O O La O", "substrate_atoms": 60, "positions_from_the_learned_potential_A": [[-2.24, 9.67, 6.72], [-6.73, 6.26, 6.62], [-4.48, 6.33, 8.66], [-0.0, 9.46, 8.73], [-2.24, 9.51, 11.11], [-2.24, 6.34, 11.11], [-4.48, 12.67, 13.35], [-4.48, 9.51, 13.35], [-2.24, 9.51, 15.59], [-2.24, 6.34, 15.59], [-4.48, 6.34, 17.83], [-4.48, 9.51, 17.83], [-2.24, 9.51, 20.07], [-6.72, 6.34, 20.07], [-4.34, 6.39, 22.3], [-4.41, 9.47, 22.18], [-2.2, 9.46, 24.82], [-2.29, 6.31, 24.58], [-4.54, 6.46, 26.96], [-4.43, 9.33, 27.23], [2.24, 3.33, 6.72], [2.24, 6.26, 6.62], [-4.48, 12.67, 8.66], [-4.48, 9.46, 8.73], [-6.72, 9.51, 11.11], [-6.72, 6.34, 11.11], [-0.0, 6.34, 13.35], [0.0, 3.17, 13.35], [2.24, 3.17, 15.59], [-6.72, 6.34, 15.59], [0.0, 0.0, 17.83], [-0.0, 3.17, 17.83], [-6.72, 9.51, 20.07], [2.24, 6.34, 20.07], [-8.93, 6.34, 22.21], [0.06, 3.14, 22.34], [-6.7, 9.49, 24.47], [-6.71, 6.25, 24.5], [-8.84, 6.41, 26.4], [0.11, 3.06, 26.43], [-2.24, 3.33, 6.72], [-2.24, 6.26, 6.62], [0.0, 6.33, 8.66], [-0.0, 3.12, 8.73], [-2.24, 3.17, 11.11], [2.24, 6.34, 11.11], [-4.48, 6.34, 13.35], [-4.48, 3.17, 13.35], [-2.24, 3.17, 15.59], [2.24, 6.34, 15.59], [0.0, 6.34, 17.83], [-0.0, 9.51, 17.83], [-2.24, 3.17, 20.07], [-2.24, 6.34, 20.07], [-0.06, 6.4, 22.3], [-0.1, 9.48, 22.34], [-2.31, 3.28, 24.63], [2.24, 6.3, 24.69], [0.23, 6.76, 27.13], [-4.48, 3.27, 26.9], [-3.77, 8.42, 50.98], [-5.96, 7.6, 50.77], [-5.99, 10.0, 50.1], [0.06, 5.71, 50.41], [-1.2, 4.23, 49.97], [-2.5, 5.15, 49.25], [-2.67, 7.64, 49.03], [-4.92, 6.86, 48.83], [-0.35, 3.62, 48.53], [2.01, 4.34, 48.23], [-7.09, 8.39, 47.38], [-5.64, 7.38, 47.13], [-4.12, 8.67, 47.13], [-1.67, 6.94, 46.88], [-1.65, 4.54, 46.46], [0.72, 5.25, 46.14], [-5.31, 7.13, 45.34], [-2.94, 7.83, 45.03], [-2.92, 5.44, 44.57], [-0.51, 3.74, 44.32], [1.02, 5.04, 44.28], [2.37, 4.03, 43.76], [-6.47, 7.94, 43.27], [-4.23, 8.75, 43.12], [0.25, 5.58, 42.63], [-1.99, 4.77, 42.48], [-2.11, 7.2, 41.98], [-3.47, 8.2, 41.47], [-5.0, 6.91, 41.43], [1.56, 2.27, 41.18], [1.54, 4.66, 40.72], [-0.83, 3.96, 40.41], [-3.72, 8.39, 39.61], [-6.1, 7.69, 39.29], [-6.11, 10.09, 38.84], [0.44, 5.44, 38.59], [-1.09, 4.14, 38.55], [-2.43, 5.16, 38.02], [-2.56, 7.58, 37.55], [-4.8, 6.77, 37.4], [-0.32, 3.6, 36.9], [1.92, 4.41, 36.75], [-6.91, 8.32, 36.27], [-5.57, 7.31, 35.75], [-4.04, 8.61, 35.71], [-1.62, 6.92, 35.45], [-1.61, 4.52, 35.0], [0.76, 5.22, 34.68], [-5.26, 7.11, 33.9], [-2.91, 7.81, 33.58], [-2.85, 5.45, 33.16], [-0.35, 3.62, 32.87], [1.14, 5.02, 32.88], [2.61, 4.04, 32.64], [-6.62, 8.06, 32.02], [-4.27, 8.6, 31.34], [0.41, 5.52, 31.21], [-1.86, 4.73, 30.97], [-2.01, 7.23, 30.36], [-3.32, 8.31, 29.85], [-4.63, 6.4, 29.22], [1.43, 2.26, 30.05], [1.54, 4.48, 29.3], [-0.74, 3.91, 29.24], [-6.01, 5.25, 50.98], [-3.72, 10.77, 50.77], [-8.23, 6.83, 50.1], [-2.18, 2.54, 50.41], [1.04, 7.4, 49.97], [-0.26, 8.32, 49.25], [-4.91, 4.47, 49.03], [-2.68, 10.03, 48.83], [1.89, 6.79, 48.53], [-0.23, 1.17, 48.23], [-4.84, 11.56, 47.38], [-3.4, 10.55, 47.13], [-6.36, 5.5, 47.13], [-3.92, 3.77, 46.88], [0.59, 7.71, 46.46], [-1.52, 2.08, 46.14], [-3.07, 10.3, 45.34], [-5.18, 4.66, 45.03], [-0.68, 8.61, 44.57], [1.73, 6.91, 44.32], [-1.22, 1.87, 44.28], [0.13, 0.86, 43.76], [-4.23, 11.11, 43.27], [-6.47, 5.58, 43.12], [-1.99, 2.41, 42.63], [0.25, 7.94, 42.48], [-4.35, 4.03, 41.98], [-5.71, 5.04, 41.47], [-2.76, 10.08, 41.43], [3.8, 5.44, 41.18], [-0.7, 1.49, 40.72], [1.41, 7.13, 40.41], [-5.97, 5.23, 39.61], [-3.86, 10.86, 39.29], [-8.35, 6.92, 38.84], [-1.8, 2.28, 38.59], [1.15, 7.31, 38.55], [-0.19, 8.33, 38.02], [-4.8, 4.41, 37.55], [-2.56, 9.94, 37.4], [1.92, 6.77, 36.9], [-0.32, 1.24, 36.75], [-4.67, 11.49, 36.27], [-3.33, 10.48, 35.75], [-6.28, 5.44, 35.71], [-3.86, 3.75, 35.45], [0.63, 7.69, 35.0], [-1.48, 2.06, 34.68], [-3.01, 10.27, 33.87], [-5.11, 4.64, 33.54], [-0.68, 8.56, 33.1], [1.74, 6.9, 32.93], [-1.15, 1.81, 32.89], [0.24, 0.72, 32.66], [-4.18, 11.12, 31.72], [-6.33, 5.7, 31.49], [-1.94, 2.31, 31.22], [0.33, 7.88, 31.03], [-4.26, 4.03, 30.87], [-5.52, 4.96, 30.06], [-2.46, 9.98, 29.84], [3.59, 5.57, 30.04], [-0.74, 1.55, 29.31], [1.38, 7.02, 28.83]], "relaxed_positions_A": [[-2.24, 9.67, 6.72], [-6.73, 6.26, 6.62], [-4.48, 6.33, 8.66], [-0.0, 9.46, 8.73], [-2.24, 9.51, 11.11], [-2.24, 6.34, 11.11], [-4.48, 12.67, 13.35], [-4.48, 9.51, 13.35], [-2.24, 9.51, 15.59], [-2.24, 6.34, 15.59], [-4.48, 6.34, 17.83], [-4.48, 9.51, 17.83], [-2.24, 9.51, 20.07], [-6.72, 6.34, 20.07], [-4.32, 6.44, 22.29], [-4.41, 9.49, 22.21], [-2.21, 9.49, 24.83], [-2.28, 6.35, 24.54], [-4.56, 6.52, 26.94], [-4.44, 9.39, 27.2], [2.24, 3.33, 6.72], [2.24, 6.26, 6.62], [-4.48, 12.67, 8.66], [-4.48, 9.46, 8.73], [-6.72, 9.51, 11.11], [-6.72, 6.34, 11.11], [0.0, 6.34, 13.35], [0.0, 3.17, 13.35], [2.24, 3.17, 15.59], [-6.72, 6.34, 15.59], [0.0, 0.0, 17.83], [0.0, 3.17, 17.83], [-6.72, 9.51, 20.07], [2.24, 6.34, 20.07], [-8.93, 6.4, 22.22], [0.03, 3.16, 22.32], [-6.69, 9.51, 24.47], [-6.7, 6.28, 24.43], [-8.79, 6.44, 26.36], [0.12, 3.09, 26.42], [-2.24, 3.33, 6.72], [-2.24, 6.26, 6.62], [0.0, 6.33, 8.66], [-0.0, 3.12, 8.73], [-2.24, 3.17, 11.11], [2.24, 6.34, 11.11], [-4.48, 6.34, 13.35], [-4.48, 3.17, 13.35], [-2.24, 3.17, 15.59], [2.24, 6.34, 15.59], [0.0, 6.34, 17.83], [0.0, 9.51, 17.83], [-2.24, 3.17, 20.07], [-2.24, 6.34, 20.07], [-0.06, 6.45, 22.32], [-0.06, 9.49, 22.34], [-2.3, 3.3, 24.63], [2.23, 6.31, 24.72], [0.17, 6.81, 27.13], [-4.48, 3.34, 26.93], [-3.79, 8.43, 50.96], [-5.98, 7.61, 50.75], [-6.01, 10.01, 50.07], [0.04, 5.72, 50.39], [-1.22, 4.24, 49.95], [-2.52, 5.16, 49.23], [-2.69, 7.65, 49.01], [-4.94, 6.87, 48.81], [-0.37, 3.64, 48.51], [1.99, 4.35, 48.21], [-7.11, 8.4, 47.36], [-5.67, 7.39, 47.11], [-4.14, 8.68, 47.11], [-1.7, 6.95, 46.86], [-1.67, 4.56, 46.44], [0.7, 5.26, 46.11], [-5.33, 7.14, 45.32], [-2.96, 7.84, 45.01], [-2.94, 5.45, 44.55], [-0.54, 3.75, 44.3], [0.99, 5.05, 44.26], [2.34, 4.04, 43.73], [-6.49, 7.95, 43.25], [-4.25, 8.76, 43.1], [0.23, 5.59, 42.6], [-2.01, 4.79, 42.45], [-2.13, 7.21, 41.96], [-3.49, 8.22, 41.45], [-5.02, 6.93, 41.4], [1.54, 2.28, 41.16], [1.52, 4.67, 40.7], [-0.85, 3.98, 40.39], [-3.75, 8.41, 39.59], [-6.12, 7.71, 39.27], [-6.14, 10.1, 38.81], [0.42, 5.46, 38.57], [-1.11, 4.15, 38.53], [-2.45, 5.17, 38.0], [-2.58, 7.59, 37.52], [-4.82, 6.78, 37.37], [-0.34, 3.61, 36.87], [1.9, 4.42, 36.72], [-6.94, 8.34, 36.25], [-5.59, 7.32, 35.72], [-4.06, 8.62, 35.68], [-1.65, 6.93, 35.43], [-1.64, 4.54, 34.97], [0.74, 5.24, 34.66], [-5.3, 7.13, 33.87], [-2.94, 7.82, 33.54], [-2.86, 5.45, 33.14], [-0.3, 3.59, 32.83], [1.11, 5.03, 32.85], [2.59, 4.08, 32.54], [-6.68, 8.09, 32.04], [-4.31, 8.6, 31.32], [0.36, 5.55, 31.21], [-1.9, 4.75, 30.93], [-2.04, 7.24, 30.34], [-3.36, 8.29, 29.83], [-4.64, 6.43, 29.19], [1.43, 2.25, 30.03], [1.56, 4.5, 29.33], [-0.73, 3.92, 29.24], [-6.03, 5.26, 50.96], [-3.74, 10.78, 50.75], [-8.25, 6.84, 50.07], [-2.2, 2.55, 50.39], [1.02, 7.41, 49.95], [-0.28, 8.33, 49.23], [-4.93, 4.49, 49.01], [-2.7, 10.04, 48.81], [1.87, 6.8, 48.51], [-0.25, 1.18, 48.21], [-4.87, 11.57, 47.36], [-3.43, 10.56, 47.11], [-6.38, 5.51, 47.11], [-3.94, 3.78, 46.86], [0.57, 7.72, 46.44], [-1.54, 2.09, 46.11], [-3.09, 10.31, 45.32], [-5.2, 4.67, 45.01], [-0.7, 8.62, 44.55], [1.7, 6.92, 44.3], [-1.25, 1.88, 44.26], [0.1, 0.87, 43.73], [-4.25, 11.12, 43.25], [-6.49, 5.59, 43.1], [-2.01, 2.42, 42.6], [0.23, 7.95, 42.45], [-4.37, 4.04, 41.96], [-5.73, 5.05, 41.45], [-2.78, 10.09, 41.4], [3.78, 5.45, 41.16], [-0.72, 1.5, 40.7], [1.39, 7.14, 40.39], [-5.99, 5.24, 39.59], [-3.88, 10.87, 39.27], [-8.38, 6.93, 38.81], [-1.82, 2.29, 38.57], [1.13, 7.32, 38.53], [-0.21, 8.34, 38.0], [-4.82, 4.42, 37.52], [-2.58, 9.95, 37.37], [1.9, 6.78, 36.87], [-0.34, 1.25, 36.72], [-4.7, 11.51, 36.25], [-3.35, 10.49, 35.72], [-6.3, 5.46, 35.68], [-3.89, 3.77, 35.43], [0.6, 7.7, 34.97], [-1.5, 2.07, 34.66], [-3.04, 10.29, 33.84], [-5.14, 4.65, 33.49], [-0.7, 8.58, 33.09], [1.71, 6.92, 32.9], [-1.18, 1.8, 32.86], [0.2, 0.71, 32.6], [-4.17, 11.11, 31.68], [-6.35, 5.74, 31.45], [-1.97, 2.34, 31.2], [0.3, 7.9, 31.0], [-4.31, 4.07, 30.87], [-5.56, 4.97, 30.02], [-2.49, 9.98, 29.83], [3.6, 5.58, 30.0], [-0.74, 1.56, 29.32], [1.36, 7.0, 28.82]], "largest_force_eV_per_A": 0.014}, "notes_on_the_results": {"warnings": ["Over the whole zone, and with spin–orbit coupling, HSE06 leaves SnTe next to no gap, so it has no band edges to line up."], "why_null": "Values of other_endings, hse06_gap_eV, bare_ionisation_energy_eV, bare_electron_affinity_eV, valence_offset_eV, conduction_offset_eV and alignment that aren't known to be sound are left out."}, "run_times": ["structure search with the learned potential PET-MAD and D3 (188 atoms): 456 s on 16 vCPUs (Intel Xeon).", "r²SCAN+rVV10 potentials and edges of a bulk crystal in our DFT code, 2 runs (2 to 32 atoms): 4 to 9 s each on 16 vCPUs (AMD EPYC).", "HSE06 band edges of a bulk crystal in our DFT code (2 atoms): 4 s on 16 vCPUs (AMD EPYC).", "HSE06 band edges of a bulk crystal in our DFT code (32 atoms): 17 s on 60 vCPUs (AMD EPYC).", "r²SCAN+rVV10 relaxation of a slab in our DFT code, 8 runs (60 to 188 atoms): 76 to 3,971 s each on 16 vCPUs (AMD EPYC, Intel Xeon).", "r²SCAN+rVV10 single point of a slab in our DFT code, 7 runs (60 to 188 atoms): 54 to 694 s each on 16 vCPUs (AMD EPYC).", "HSE06 band edges of SnTe, at listed points and over the zone, in our DFT code (2 atoms): 7 s on 16 vCPUs (AMD EPYC).", "HSE06 band edges of SnTe over the zone, without and with spin–orbit coupling, each started from r²SCAN, in our DFT code (2 atoms): 16 s on 16 vCPUs (Intel Xeon).", "HSE06 band edges of La₂TiO₅, at listed points and over the zone, in our DFT code (32 atoms): 58 s on 16 vCPUs (AMD EPYC)."]}